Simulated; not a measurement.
{"formula": "Fr2Sn(NH2)6", "space_group": "P-3", "property": "effective masses", "method": {"name": "r²SCAN without spin–orbit coupling or phonons, as the bare bands' conductivity masses, averaged over each edge's carriers at 300 K", "program": "The DFT code and BoltzTraP2 26.3.1"}, "notes": ["A carrier's mass is the harmonic mean over directions.", "The distance to the next band is the least at one k-point, among the states within 0.1 eV of the edge.", "Spin–orbit coupling on its heavy atoms can change the masses markedly.", "The remaining notes are on the crystal's structure and ground state.", "Nearly all the compounds of Fr from which the hull is built are copies of like elements' compounds, so a missing competing phase is likelier than usual.", "The gap in r²SCAN is typically 20 to 30% too narrow, by our tests."], "caution": "Some of these results are doubtful; see the notes after them.", "structure": {"cell": {"a": 7.18, "c": 5.682}, "sites": [["Fr", "2d", "1/3", "2/3", 0.2331], ["Sn", "1a", 0, 0, 0], ["N", "6g", 0.0961, 0.2886, 0.7869], ["H", "6g", 0.1884, 0.9444, 0.616], ["H", "6g", 0.1208, 0.7405, 0.7856]], "relaxed_in": "r²SCAN", "starting_structure": "a guess, made by putting other elements into another crystal's structure, with its cell estimated from like compounds, by learned potentials and a fit to DFT's volumes"}, "values": {"electron_mass_mₑ": 0.35, "electron_masses_by_direction_mₑ": {"in the ab plane": 0.34, "along c": 0.37}, "electron_density_of_states_mass_mₑ": 0.35, "effective_density_of_conduction_states_at_300_K_per_cm3": 5.1e+18, "conduction_bottom_at": "Γ", "distance_to_the_next_conduction_band_eV": 2.02, "hole_mass_mₑ": 3.1, "hole_masses_by_direction_mₑ": {"in the ab plane": 2.1, "along c": 44}, "hole_density_of_states_mass_mₑ": 6.1, "effective_density_of_valence_states_at_300_K_per_cm3": 3.8e+20, "valence_top_at": "Γ", "distance_to_the_next_valence_band_eV": 0.0}, "ground_state": {"method": "r²SCAN", "program": "dft", "energy_above_hull_meV_per_atom": 0, "magnetic_order": "none"}, "notes_on_the_results": {"notes": ["Two bands meet at the valence top, to within 5 meV.", "The remaining notes are on the crystal's structure and ground state.", "The crystal's relaxation moved far from the starting structure."], "on_the_method": {"known_error": "We have no test on bands as narrow as its holes', whose masses depend strongly on the functional, and whose real carriers often hop as small polarons, while in our tests the electrons' masses of 12 semiconductors were 8% off HSE06's."}}, "run_times": {"this_property": ["r²SCAN single point with band energies, 6 runs (21 atoms, 4×4×4 k-mesh): from 9 s (bands at 27 k-points) to 32 s (bands at 320 k-points) on 16 vCPUs, summing to 1.7 min.", "BoltzTraP2, band interpolation and Boltzmann transport (21 atoms, 5 bands, 319 irreducible k-points): 21 s on 4 vCPUs (AMD EPYC).", "Together these used 29 vCPU-minutes."]}}